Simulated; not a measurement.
{"formula": "Y8Sn5P", "space_group": "I-4", "property": "Bader charges", "method": {"name": "r²SCAN, with Bader's analysis of the density", "program": "our DFT code", "known_error": "In our tests on over 100 crystals, our DFT code's and VASP's mean charges of an element differed by 0.01 e in the median, and by about 0.3 e at most, in perchlorates, where our DFT code's match a calculation with all the electrons."}, "notes": ["A Bader charge is not an oxidation state: in a salt it's usually smaller, and in an alloy it also counts how the atoms share the space.", "Our own script averages the atoms' charges, and gives any maximum of the density on a bond between two like atoms of a non-metal or metalloid to those atoms.", "Electrons between the atoms, as in an electride, count as an atom's unless the density has a maximum there.", "The values leave out spin–orbit coupling."], "caution": "The crystal's structure or ground state is in some doubt; see the notes after the results.", "values": {"mean_charges_e": {"Y": 1.56, "Sn": -2.09, "P": -2.04}, "mean_basin_volumes_Å3": {"Y": 18.0, "Sn": 41.8, "P": 34.0}}, "structure": {"cell": {"a": 9.123, "c": 9.291}, "sites": [["Y", "8g", 0.0726, 0.3213, 0.9461], ["Y", "8g", 0.0667, 0.1958, 0.3011], ["Sn", "2a", 0, 0, 0], ["Sn", "8g", 0.1218, 0.249, 0.625], ["P", "2c", 0, 0.5, 0.25]], "relaxed_in": "r²SCAN", "starting_structure": "a guess, made by putting other elements into a known structure and scaling its cell"}, "ground_state": {"method": "r²SCAN", "program": "our DFT code", "energy_above_hull_meV_per_atom": 77, "magnetic_order": "ferromagnetic", "kind_of_order_is_decided_in_this_method": false}, "notes_on_the_results": {"notes": ["The remaining notes are on the crystal's structure and ground state.", "The magnetic order is undecided, since no order with opposed spins was tried. DFT often gives a metal weak moments that the real one lacks, so this one's may not be real."]}, "run_times": {"this_property": ["Our DFT code, r²SCAN single point with Bader charges (14 atoms, 256 k-points, spin-polarised): 72 s on 16 vCPUs (AMD EPYC)."]}}